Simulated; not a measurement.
{"material": "Im-3m Cs(111) on P312 SrGeTeO₆(11-22)", "family": "metals on semiconductors and insulators", "design": {"substrate": "SrGeTeO6", "film": "Cs", "fit": 1}, "method": "One abrupt interface between two stoichiometric slabs in vacuum, at 0 K, with the film strained to the substrate. Indices are on the axes of each space group's standard setting. Each crystal was relaxed beforehand in r²SCAN+rVV10 in VASP. The learned potential PET-MAD ranked its faces and endings, and with D3 chose the arrangement, and but for magnetic metals and some other magnets set the film's thinning and inner displacements and each slab's far face, which DFT holds as they are. r²SCAN+rVV10 in our DFT code (PAW, 480 eV, dipole correction) relaxed up to 6 Å on each side of the interface, and the same atoms of each slab alone, for up to three pairs of endings. The values are those of the pair with the highest work of separation less the cost of its two cuts, which is the potential's less what the bare slabs gain in DFT. Band edges are those of the unstrained bulk crystals in HSE06, plus any spin–orbit shift from r²SCAN in VASP, lined up by the atoms' potentials in each slab's middle, and followed to the interface along any field there.", "check_against_measurements": {"summary": "The barriers were compared with published measurements on 249 pairs, whatever face was measured and with a pair's two barriers related by its measured gap, and were 0.45 eV off for electrons and 0.53 for holes (root mean square), with the largest misses on wide gaps. Their differences between two substrates under one metal beat predicting none, though for electrons only narrowly without the gaps of over 5 eV, but those between two metals on one substrate didn't: they were 0.44 eV off against 0.38, though 70% of those measured at 0.2 eV or more had the right sign. The works were compared with those of 62 pairs, mostly from liquid drops on ceramics or glass and then raised by 28% (the median by which the solid metals' calculated surface energies exceed their liquids' measured surface tensions), and were 0.76 J/m² too high on average, most of all on nitrides, SiC and diamond, and their differences were worse than predicting none (1.04 against 0.54 J/m²). The dipole is unchecked. Where two metals' barriers were calculated to differ by 0.65 eV or more, the measured difference was typically a third of that, so a ranking of metals is the calculation's, and may not hold in real contacts. The 25 electron barriers that were calculated at 0.6 eV or less, with 1.5 eV or more for holes, were 0.5 eV too low on average. About a fifth of the library was added after this comparison: most of its magnets, ordered alloys and semimetals, every crystal of over 24 atoms, and those with Pr, Nd or a noble gas. Eleven electron barriers with those metals, seven of them Cr's, were then 0.77 eV off, or 0.43 without Cr on BN, which was 2.2 eV too low. Three more were stopped unfinished.", "properties": {"electron barrier": {"bar": "missed, with an error in a change of substrate of 0.63 eV, against a bar of 0.40 and 1.31 for predicting no change", "least_change_taken_as_resolved": "0.65 eV"}, "hole barrier": {"bar": "missed, with an error in a change of substrate of 0.80 eV, against a bar of 0.40 and 1.71 for predicting no change", "least_change_taken_as_resolved": "0.8 eV"}}, "failed": {"a barrier's change between two metals on one substrate": "an error of 0.44 eV, against a bar of 0.40 and 0.38 for predicting no change", "work of separation": "an error in a change of 1.04 J/m², against a bar of 0.45 and 0.54 for predicting no change"}}, "known_limit": "Against measurements of liquid metals on crystals with a gap, this method's works of separation did worse than predicting no change. They are those of ideal, clean faces, and can be many times the measured ones, above all on diamond, SiC and nitrides.", "warnings": ["Nothing tests how far the two crystals would react in time, or whether this interface could be grown. Other faces, endings or oxygen contents can give very different values."], "caution": "Some of these results are doubtful; see the notes after them.", "substrate": {"formula": "SrGeTeO6", "space_group": "P312", "lattice_lengths_A": [5.067, 5.067, 5.397], "face": "(11-22)", "cells_in_the_ending": 1, "outer_planes_before_relaxing": "O, O₂ at 0.8 Å, SrGeTe at 1.2 Å, O₃ at 1.7 Å (the cut goes through a plane of O₃, and leaves it partly filled, with O)", "on_the_relaxed_bare_face": "each element's outermost atom lies at a depth of 0.0 Å for O, 1.1 Å for Sr, 1.2 Å for Te and 1.3 Å for Ge", "hse06_gap_eV": 5.25, "r2scan_rvv10_gap_without_spin_orbit_coupling_eV": 4.07, "spin_orbit_coupling_included": true, "bare_ionisation_energy_eV": 8.59, "bare_electron_affinity_eV": 3.34}, "film": {"formula": "Cs", "space_group": "Im-3m", "lattice_lengths_A": [6.161, 6.161, 6.161], "face": "(111)", "cells_in_the_ending": 1, "outer_planes_before_relaxing": "Cs, Cs at 1.8 Å", "note": "The lattice lengths are the unstrained crystal's, and the bare levels the strained film's.", "bare_work_function_eV": 1.99}, "fit": "2 cells of Cs(111) on 2 of SrGeTeO₆(11-22), with [10-1] along [1-100], in 130.0 Å² and 194 atoms; the film is strained by +0.7% and −1.9% in the plane and +0.7% along its normal", "values": {"electron_barrier_eV": 0.41, "hole_barrier_eV": 4.84, "work_of_separation_J_per_m2": 1.6, "shortest_distance_across_A": 2.64, "interface_dipole_eV": -1.76}, "standard_errors": {"electron_barrier_eV": 0.2, "hole_barrier_eV": 0.2, "interface_dipole_eV": 0.2}, "definitions": {"electron_barrier_eV": "The substrate's conduction edge less the Fermi level.", "hole_barrier_eV": "The Fermi level less the substrate's valence edge.", "work_of_separation_J_per_m2": "The energy to part the interface into two relaxed slabs, with the film still strained.", "shortest_distance_across_A": "The shortest distance between an atom of the substrate and one of the film.", "interface_dipole_eV": "How far joining raises the film's levels against the substrate's, from where a common vacuum level puts them.", "standard_errors": "Rough allowances for tied endings, a field in a slab, charge in r²SCAN's bands or a semimetal's gap on the k-mesh. They aren't statistical, and leave out the method's own error."}, "search": ["the learned potential PET-MAD, with D3's dispersion, relaxed 32 placings, and has a work of separation of 1.70 J/m² for this one", "SrGeTeO₆ ends, before relaxing and in one cell of its face, in O, O₂ at 0.8 Å, SrGeTe at 1.2 Å, O₃ at 1.7 Å (the cut goes through a plane of O₃, and leaves it partly filled, with O)"], "other_endings": [], "bonding": "shortest distance across 2.64 Å (Cs–O, the film's atom first); contacts within 1.17 times their covalent radii and 0.7 Å of both atoms' shortest: Cs–O 12.3 per nm² at 2.64–3.36 Å, Cs–Ge 0.8 per nm² at 3.38 Å", "structure": {"cell_A": [[0.0, 8.777, 0.0], [-14.807, 0.0, 0.0], [0.0, 0.0, 43.2]], "symbols": "O O O Sr Ge Te O O O O O O Sr Ge Te O O O O O O Sr Ge Te O O O O O O Sr Ge Te O O O O O O Sr Ge Te O O O O O O Sr Ge Te O O O O O O Sr Ge Te O O O O O O Sr Ge Te O O O O O O Sr Ge Te O O O O O O Sr Ge Te O O O O O O Sr Ge Te O O O O O O Sr Ge Te O O O O O O Sr Ge Te O O O O O O Sr Ge Te O O O O O O Sr Ge Te O O O O O O Sr Ge Te O O O O O O Sr Ge Te O O O O O O Sr Ge Te O O O O O O Sr Ge Te O O O O O O Sr Ge Te O O O Cs Cs Cs Cs Cs Cs Cs Cs Cs Cs Cs Cs Cs Cs", "substrate_atoms": 180, "positions_from_the_learned_potential_A": [[-3.0, 4.32, 6.99], [-1.08, 6.31, 7.64], [-1.08, 2.38, 7.74], [-6.77, 4.13, 8.12], [-2.64, 2.91, 8.25], [-2.73, 5.77, 8.21], [-4.53, 2.71, 8.39], [-4.65, 6.02, 8.39], [-5.02, 8.75, 8.68], [-2.32, 4.36, 9.42], [-2.72, 1.59, 9.63], [-2.78, 7.2, 9.53], [-0.79, 0.05, 9.51], [-4.66, 7.32, 9.84], [-4.62, 1.43, 9.88], [-6.51, 7.08, 10.21], [-6.51, 1.76, 10.2], [-6.72, 4.36, 10.52], [-4.39, 8.73, 11.09], [-4.51, 6.05, 11.25], [-4.53, 2.72, 11.33], [-2.72, 4.37, 11.84], [-6.37, 2.92, 11.72], [-6.38, 5.85, 11.7], [-0.81, 2.76, 12.12], [-0.85, 6.04, 12.15], [-1.04, 8.76, 12.35], [-6.0, 4.38, 12.89], [-6.24, 1.68, 13.14], [-6.25, 7.11, 13.16], [-4.4, 8.78, 13.56], [-0.7, 7.31, 13.56], [-0.7, 1.46, 13.56], [-2.55, 7.11, 13.96], [-2.57, 1.68, 13.98], [-2.8, 4.38, 14.23], [-0.33, 8.76, 14.74], [-0.57, 6.07, 14.99], [-0.58, 2.72, 15.01], [-6.14, 4.39, 15.41], [-2.43, 2.93, 15.41], [-2.43, 5.85, 15.41], [-4.28, 2.72, 15.81], [-4.3, 6.07, 15.82], [-4.54, 8.76, 16.08], [-2.06, 4.38, 16.58], [-2.3, 1.68, 16.84], [-2.32, 7.11, 16.85], [-0.47, 8.78, 17.25], [-4.17, 7.31, 17.25], [-4.17, 1.46, 17.25], [-6.02, 7.11, 17.66], [-6.03, 1.68, 17.67], [-6.27, 4.38, 17.93], [-3.8, 8.76, 18.43], [-4.04, 6.07, 18.69], [-4.05, 2.72, 18.7], [-2.2, 4.39, 19.1], [-5.9, 2.93, 19.1], [-5.9, 5.85, 19.1], [-0.35, 2.72, 19.5], [-0.36, 6.07, 19.52], [-0.6, 8.76, 19.77], [-5.51, 4.36, 20.27], [-5.74, 1.68, 20.55], [-5.77, 7.06, 20.62], [-3.87, 8.77, 20.94], [-0.22, 7.27, 20.96], [-0.23, 1.47, 20.95], [-2.02, 7.12, 21.62], [-2.1, 1.7, 21.49], [-2.36, 4.37, 21.95], [-7.2, 8.74, 22.1], [-14.75, 5.96, 22.34], [-0.02, 2.69, 22.46], [-5.42, 4.48, 22.57], [-1.85, 2.85, 23.03], [-1.73, 5.85, 23.12], [-3.85, 2.75, 23.56], [-3.65, 5.97, 23.7], [-4.09, 8.69, 23.86], [-1.38, 4.26, 24.2], [-1.7, 1.54, 24.3], [-1.22, 6.98, 24.53], [-7.4, 8.7, 24.42], [-4.22, 7.17, 24.9], [-3.82, 1.49, 24.98], [-5.9, 6.78, 25.13], [-5.71, 1.5, 25.4], [-3.54, 7.53, 26.44], [-10.4, 4.32, 6.99], [-8.48, 6.31, 7.64], [-8.49, 2.38, 7.74], [-14.17, 4.13, 8.12], [-10.04, 2.91, 8.25], [-10.14, 5.77, 8.21], [-11.93, 2.71, 8.39], [-12.05, 6.02, 8.39], [-12.42, 8.75, 8.68], [-9.72, 4.36, 9.42], [-10.12, 1.59, 9.63], [-10.18, 7.2, 9.53], [-8.19, 0.05, 9.51], [-12.06, 7.32, 9.84], [-12.02, 1.43, 9.88], [-13.91, 7.08, 10.21], [-13.91, 1.76, 10.2], [-14.12, 4.36, 10.52], [-11.79, 8.73, 11.09], [-11.91, 6.05, 11.25], [-11.94, 2.72, 11.33], [-10.13, 4.37, 11.84], [-13.77, 2.92, 11.72], [-13.79, 5.85, 11.7], [-8.21, 2.76, 12.12], [-8.25, 6.04, 12.15], [-8.44, 8.76, 12.35], [-13.4, 4.38, 12.89], [-13.64, 1.68, 13.14], [-13.66, 7.11, 13.16], [-11.8, 8.78, 13.56], [-8.1, 7.31, 13.56], [-8.1, 1.46, 13.56], [-9.95, 7.11, 13.96], [-9.97, 1.68, 13.98], [-10.21, 4.38, 14.23], [-7.73, 8.76, 14.74], [-7.97, 6.07, 14.99], [-7.99, 2.72, 15.01], [-13.54, 4.39, 15.41], [-9.84, 2.93, 15.41], [-9.84, 5.85, 15.41], [-11.69, 2.72, 15.81], [-11.7, 6.07, 15.82], [-11.94, 8.76, 16.08], [-9.47, 4.38, 16.58], [-9.71, 1.68, 16.84], [-9.72, 7.11, 16.85], [-7.87, 8.78, 17.25], [-11.57, 7.31, 17.25], [-11.57, 1.46, 17.25], [-13.42, 7.11, 17.66], [-13.44, 1.68, 17.67], [-13.68, 4.38, 17.93], [-11.2, 8.76, 18.43], [-11.44, 6.07, 18.69], [-11.46, 2.72, 18.7], [-9.6, 4.39, 19.1], [-13.31, 2.93, 19.1], [-13.31, 5.85, 19.1], [-7.75, 2.72, 19.5], [-7.77, 6.07, 19.52], [-8.01, 8.76, 19.77], [-12.91, 4.36, 20.26], [-13.16, 1.69, 20.54], [-13.18, 7.11, 20.56], [-11.34, 0.01, 20.96], [-7.65, 7.3, 20.95], [-7.63, 1.49, 20.97], [-9.47, 7.13, 21.44], [-9.51, 1.64, 21.45], [-9.82, 4.31, 21.71], [-14.58, 8.73, 22.06], [-7.5, 6.03, 22.42], [-7.5, 2.77, 22.42], [-12.87, 4.31, 22.56], [-9.4, 2.83, 22.93], [-9.38, 5.8, 22.86], [-11.23, 2.74, 23.43], [-11.26, 6.14, 23.27], [-11.62, 0.12, 23.79], [-9.03, 4.33, 24.09], [-9.15, 1.61, 24.26], [-9.28, 6.99, 24.44], [-14.26, 8.75, 24.31], [-11.09, 7.45, 24.71], [-11.08, 1.62, 25.14], [-12.38, 6.72, 25.67], [-13.0, 1.5, 25.74], [-10.46, 8.64, 26.04], [-2.09, 5.95, 36.21], [-14.44, 1.54, 34.54], [-11.94, 5.93, 32.86], [-2.07, 5.92, 30.95], [-12.42, 8.45, 27.98], [-10.43, 4.81, 26.66], [-14.4, 4.6, 26.2], [-9.5, 1.56, 36.21], [-7.03, 5.93, 34.54], [-4.54, 1.54, 32.86], [-9.47, 1.54, 30.95], [-5.93, 8.14, 27.75], [-1.37, 0.12, 27.09], [-6.8, 4.08, 25.89]], "relaxed_positions_A": [[-3.0, 4.32, 6.99], [-1.08, 6.31, 7.64], [-1.08, 2.38, 7.74], [-6.77, 4.13, 8.12], [-2.64, 2.91, 8.25], [-2.73, 5.77, 8.21], [-4.53, 2.71, 8.39], [-4.65, 6.02, 8.39], [-5.02, 8.75, 8.68], [-2.32, 4.36, 9.42], [-2.72, 1.59, 9.63], [-2.78, 7.2, 9.53], [-0.79, 0.05, 9.51], [-4.66, 7.32, 9.84], [-4.62, 1.43, 9.88], [-6.51, 7.08, 10.21], [-6.51, 1.76, 10.2], [-6.72, 4.36, 10.52], [-4.39, 8.73, 11.09], [-4.51, 6.05, 11.25], [-4.53, 2.72, 11.33], [-2.72, 4.37, 11.84], [-6.37, 2.92, 11.72], [-6.38, 5.85, 11.7], [-0.81, 2.76, 12.12], [-0.85, 6.04, 12.15], [-1.04, 8.76, 12.35], [-6.0, 4.38, 12.89], [-6.24, 1.68, 13.14], [-6.25, 7.11, 13.16], [-4.4, 8.78, 13.56], [-0.7, 7.31, 13.56], [-0.7, 1.46, 13.56], [-2.55, 7.11, 13.96], [-2.57, 1.68, 13.98], [-2.8, 4.38, 14.23], [-0.33, 8.76, 14.74], [-0.57, 6.07, 14.99], [-0.58, 2.72, 15.01], [-6.14, 4.39, 15.41], [-2.43, 2.93, 15.41], [-2.43, 5.85, 15.41], [-4.28, 2.72, 15.81], [-4.3, 6.07, 15.82], [-4.54, 8.76, 16.08], [-2.06, 4.38, 16.58], [-2.3, 1.68, 16.84], [-2.32, 7.11, 16.85], [-0.47, 8.78, 17.25], [-4.17, 7.31, 17.25], [-4.17, 1.46, 17.25], [-6.02, 7.11, 17.66], [-6.03, 1.68, 17.67], [-6.27, 4.38, 17.93], [-3.8, 8.76, 18.43], [-4.04, 6.07, 18.69], [-4.05, 2.72, 18.7], [-2.2, 4.39, 19.1], [-5.9, 2.93, 19.1], [-5.9, 5.85, 19.1], [-0.35, 2.72, 19.5], [-0.36, 6.07, 19.52], [-0.6, 8.76, 19.77], [-5.51, 4.36, 20.27], [-5.75, 1.68, 20.54], [-5.77, 7.07, 20.6], [-3.88, 8.77, 21.01], [-0.23, 7.27, 20.96], [-0.23, 1.47, 20.95], [-2.01, 7.11, 21.58], [-2.08, 1.69, 21.45], [-2.3, 4.38, 21.87], [-7.22, 8.75, 22.1], [-14.74, 5.97, 22.32], [-0.01, 2.68, 22.43], [-5.5, 4.47, 22.64], [-1.86, 2.86, 23.0], [-1.73, 5.84, 23.08], [-3.8, 2.74, 23.46], [-3.64, 5.96, 23.59], [-4.12, 8.68, 23.73], [-1.37, 4.27, 24.15], [-1.69, 1.53, 24.25], [-1.27, 7.0, 24.45], [-7.41, 8.69, 24.46], [-4.28, 7.16, 24.77], [-3.81, 1.45, 24.89], [-5.93, 6.66, 24.93], [-5.7, 1.56, 25.22], [-3.64, 7.63, 26.29], [-10.4, 4.32, 6.99], [-8.48, 6.31, 7.64], [-8.49, 2.38, 7.74], [-14.17, 4.13, 8.12], [-10.04, 2.91, 8.25], [-10.14, 5.77, 8.21], [-11.93, 2.71, 8.39], [-12.05, 6.02, 8.39], [-12.42, 8.75, 8.68], [-9.72, 4.36, 9.42], [-10.12, 1.59, 9.63], [-10.18, 7.2, 9.53], [-8.19, 0.05, 9.51], [-12.06, 7.32, 9.84], [-12.02, 1.43, 9.88], [-13.91, 7.08, 10.21], [-13.91, 1.76, 10.2], [-14.12, 4.36, 10.52], [-11.79, 8.73, 11.09], [-11.91, 6.05, 11.25], [-11.94, 2.72, 11.33], [-10.13, 4.37, 11.84], [-13.77, 2.92, 11.72], [-13.79, 5.85, 11.7], [-8.21, 2.76, 12.12], [-8.25, 6.04, 12.15], [-8.44, 8.76, 12.35], [-13.4, 4.38, 12.89], [-13.64, 1.68, 13.14], [-13.66, 7.11, 13.16], [-11.8, 8.78, 13.56], [-8.1, 7.31, 13.56], [-8.1, 1.46, 13.56], [-9.95, 7.11, 13.96], [-9.97, 1.68, 13.98], [-10.21, 4.38, 14.23], [-7.73, 8.76, 14.74], [-7.97, 6.07, 14.99], [-7.99, 2.72, 15.01], [-13.54, 4.39, 15.41], [-9.84, 2.93, 15.41], [-9.84, 5.85, 15.41], [-11.69, 2.72, 15.81], [-11.7, 6.07, 15.82], [-11.94, 8.76, 16.08], [-9.47, 4.38, 16.58], [-9.71, 1.68, 16.84], [-9.72, 7.11, 16.85], [-7.87, 8.78, 17.25], [-11.57, 7.31, 17.25], [-11.57, 1.46, 17.25], [-13.42, 7.11, 17.66], [-13.44, 1.68, 17.67], [-13.68, 4.38, 17.93], [-11.2, 8.76, 18.43], [-11.44, 6.07, 18.69], [-11.46, 2.72, 18.7], [-9.6, 4.39, 19.1], [-13.31, 2.93, 19.1], [-13.31, 5.85, 19.1], [-7.75, 2.72, 19.5], [-7.77, 6.07, 19.52], [-8.01, 8.76, 19.77], [-12.91, 4.36, 20.26], [-13.16, 1.69, 20.52], [-13.17, 7.11, 20.53], [-11.36, 0.01, 21.04], [-7.65, 7.31, 20.95], [-7.64, 1.48, 20.96], [-9.48, 7.14, 21.4], [-9.5, 1.66, 21.41], [-9.81, 4.33, 21.68], [-14.56, 8.74, 22.05], [-7.52, 6.03, 22.38], [-7.5, 2.78, 22.39], [-12.89, 4.34, 22.61], [-9.4, 2.85, 22.91], [-9.4, 5.81, 22.83], [-11.23, 2.75, 23.38], [-11.27, 6.17, 23.17], [-11.64, 0.14, 23.71], [-9.03, 4.36, 24.05], [-9.14, 1.6, 24.21], [-9.31, 7.01, 24.37], [-14.34, 8.78, 24.33], [-11.14, 7.46, 24.64], [-11.09, 1.62, 25.09], [-12.43, 6.7, 25.55], [-12.99, 1.58, 25.61], [-10.52, 8.64, 25.95], [-1.87, 5.83, 36.2], [-14.21, 1.42, 34.54], [-11.72, 5.82, 32.86], [-1.84, 5.81, 30.94], [-12.38, 8.52, 28.06], [-10.42, 4.94, 26.77], [-14.38, 4.43, 26.25], [-9.27, 1.44, 36.2], [-6.81, 5.81, 34.54], [-4.31, 1.43, 32.86], [-9.25, 1.42, 30.94], [-5.82, 8.06, 27.96], [-1.46, 0.01, 27.23], [-6.81, 4.02, 26.02]], "largest_force_eV_per_A": 0.039}, "notes_on_the_results": {"warnings": ["SrGeTeO₆'s bare levels, and so the dipole, are those of its partly filled plane, and may be far from a real surface's. So may the line-up, where the crystals hardly bond.", "The Fermi level has reached r²SCAN's own conduction band, whose carriers hold it back, so the barriers are less sure. The edges are read just behind the relaxed atoms.", "The joined cell has rearranged, moving an atom of O in SrGeTeO₆ by 1.3 Å and an atom of Cs in Cs by 3.6 Å, and another search could end elsewhere.", "The crystals have begun to react or mix, and the values include that. These atoms have lost at least half of their shortest bonds to their own crystal, and are bonded to the other: 1 O of SrGeTeO₆ (from Ge to Cs) and 1 O of SrGeTeO₆ (from Te to Cs).", "In the joined cell, through much of the slab of Cs, some distances between neighbours have changed by about 0.7 Å beyond any strain, so it may no longer have the structure that is named."]}, "run_times": ["structure search with the learned potential PET-MAD and D3 (194 atoms): 812 s on 16 vCPUs (AMD EPYC).", "r²SCAN+rVV10 potentials and edges of a bulk crystal in our DFT code (9 atoms): 5 s on 16 vCPUs (AMD EPYC).", "HSE06 band edges of a bulk crystal in our DFT code (9 atoms): 10 s on 16 vCPUs (AMD EPYC).", "r²SCAN+rVV10 relaxation of a slab in our DFT code, 2 runs (180 to 194 atoms): 302 to 722 s each on 16 vCPUs (Intel Xeon).", "r²SCAN+rVV10 single point of a slab in our DFT code, 2 runs (180 to 194 atoms): 205 to 345 s each on 16 vCPUs (Intel Xeon).", "r²SCAN+rVV10 relaxation of a slab in our DFT code (14 atoms): 45 s on 16 vCPUs (Intel Xeon).", "r²SCAN+rVV10 single point of a slab in our DFT code (14 atoms): 92 s on 16 vCPUs (Intel Xeon)."]}